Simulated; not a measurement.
{"formula": "Mn6Ge5", "space_group": "C2/m", "property": "plasma frequency and Fermi velocity", "method": {"name": "r²SCAN", "program": "The DFT code and BoltzTraP2 26.3.1", "known_error": "In our tests on 28 metals, its plasma frequencies missed the measured ones by 13% in the median and were mostly too high, most of all in the magnets Fe and FeSn, at 1.7 and 2.6 times the measured."}, "notes": ["BoltzTraP2 interpolated the bands from 9744 irreducible k-points. The sums over the Fermi surface are at 300 K, without spin–orbit coupling. The plasma frequency is Drude's, unscreened. All electrons are taken to have one mean free path λ, which isn't calculated. Correlations that make electrons heavier are left out.", "These are the figures of the magnetic order that is given, and can change much with that order.", "The remaining notes are on the crystal's structure and ground state.", "r²SCAN can give a metal moments that are too large, or that the real one lacks, and can choose the wrong order.", "r²SCAN's large moments on Mn made several metals' volumes over 5% too large in our tests."], "caution": "The crystal's structure or ground state is in some doubt; see the notes after the results.", "structure": {"cell": {"a": 10.334, "b": 8.024, "c": 8.304, "beta": 107.96}, "sites": [["Mn", "4e", 0.25, 0.25, 0], ["Mn", "4g", 0, 0.2614, 0], ["Mn", "4i", 0.0642, 0, 0.7674], ["Mn", "4i", 0.3835, 0, 0.5035], ["Mn", "8j", 0.2016, 0.2458, 0.3212], ["Ge", "4i", 0.1402, 0, 0.5047], ["Ge", "4i", 0.1429, 0, 0.0963], ["Ge", "4i", 0.3459, 0, 0.8961], ["Ge", "8j", 0.0572, 0.3104, 0.7186]], "relaxed_in": "r²SCAN", "starting_structure": "a guess, made by putting other elements into another crystal's structure, and relaxing or resizing it with learned potentials"}, "values": {"plasma_frequency_eV": 2.23, "rms_fermi_velocity_1e5_m_per_s": 2.5, "resistivity_times_mean_free_path_1e-16_ohm_m2": 26.8, "lowest_plasma_frequency_eV": 1.84, "highest_plasma_frequency_eV": 2.44, "resistivity_times_mean_free_path_along_best_axis_1e-16_ohm_m2": 22.8, "resistivity_times_mean_free_path_along_worst_axis_1e-16_ohm_m2": 37.5, "spin_polarisation_of_current_percent": 7}, "ground_state": {"method": "r²SCAN", "program": "dft", "energy_above_hull_meV_per_atom": 64, "magnetic_order": "ferrimagnetic", "kind_of_order_is_decided_in_this_method": false}, "notes_on_the_results": {"notes": ["The plasma frequency is 2.44 eV along b, 2.35 at 4° from the normal to the bc plane and 1.84 at 4° from c, with a root mean square of 2.23.", "The resistivity times λ is 22.8 × 10⁻¹⁶ Ω m² along b, 24.2 at 4° from the normal to the bc plane and 37.5 at 4° from c, with a harmonic mean of 26.8.", "The mean plasma frequency is 1.63 eV for the majority spin and 1.52 eV for the minority spin, which add in squares. In these sums the two spins have 0.25 and 0.20 states per eV and atom, with root-mean-square velocities of 2.46 and 2.55 × 10⁵ m/s. With one relaxation time, the current's spin polarisation is 7%, in favour of the majority spin.", "The remaining notes are on the crystal's structure and ground state.", "The magnetic order is undecided, since the lowest states are too close to rank with confidence."]}, "run_times": {"this_property": ["r²SCAN single point with band energies, 48 runs (22 atoms, 360 k-points, spin-polarised): from 76 s (bands at 72 k-points) to 3.5 min (bands at 390 k-points) on 16 vCPUs (AMD EPYC), summing to 2.1 h.", "BoltzTraP2, band interpolation and Boltzmann transport, 4 runs (22 atoms): from 4 s (16 bands, 72 irreducible k-points) to 10 s (17 bands, 1,255 irreducible k-points) on 4 vCPUs (AMD EPYC), summing to 25 s.", "BoltzTraP2, band interpolation and Boltzmann transport, 2 runs (22 atoms, 17 bands): 48 s (3,670 irreducible k-points) and 4.2 min (9,744 irreducible k-points) on 32 vCPUs.", "Together these used 36 vCPU-hours."]}}